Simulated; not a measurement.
{"series": "Clusters of 2 atoms on bare monoclinic HfO₂(-111)", "what_changes": "the metal", "about": "These values are gathered from the members' own records, and the series may have further members that aren't given here. A pair of members is compared in the methods that have both. The methods disagree on it if two put it in opposite orders, each by more than any stated margin, and it's otherwise too close to tell if one is within that margin. Signs are counted likewise. A percentage is null where the mean size is within the margin. Agreement between methods doesn't show that they're right.", "quantities": [{"quantity": "binding per atom, against lone adatoms, in eV", "methods_and_checks": ["Slab DFT in our DFT code, on the lowest flat and heaped clusters that a search with learned potentials and DFT found. Each semilocal method relaxed those, and any hybrid's or VASP's values are single points. A positive binding is a gain. One that breaks or much stretches a bond of the slab counts as reacted, and is used only where no other was found, or where most clusters react. A cluster is heaped if an atom sits on top of others, or stands over 1.2 Å above one and clearly further from the slab, so an upright one counts. Any other is called flat, and can be tilted, puckered or even three-dimensional. Either may be a saddle. This method missed our own marks against measurements. In r²SCAN+rVV10, dimers' binding on metals had a median error of 47% (0.09 eV; always guessing the measured median gives 34%), too strong in 6 of 14, with the right sign in 10 of 11 changes over 0.1 eV. Lone atoms' binding, nearly all on metals, had a median error of 26% (0.53 eV; always guessing the measured median gives 15%), too strong in 21 of 26, with the right sign in 48 of 62 changes over 0.1 eV. Whether the flat cluster of six is the lower gave the observed wetting in 50 of 59 pairs, and wrongly said 'wets' in 9 and 'does not wet' in 0, while guessing that metals alone are wetted gets 50. No nitride, silica or passivated face was among these. The search can miss a form's lowest cluster, and the slab, its mesh or a sheet's cell can be too small. A search of twice the effort from another seed, on 25 random pairs whose surface mostly stays intact, ended over 0.1 eV lower for 8 of 129 structures and as much higher for 1 (by at most 1.2 eV, or 11% of that one's binding against free atoms). It found 6 forms that the first hadn't, and missed 3. With a denser mesh (and a metal one layer thicker) or a wider sheet, the binding per atom of 12 clusters of four against free atoms moved by at most 0.09 eV (2%). Heaped less flat moved by at most 0.11 eV (10% of its mean size), but for one case whose new search missed the lowest heap, by 2.0 eV."], "members": [{"member": "Ag", "r²SCAN+rVV10": 0.85, "PBEsol": 0.95, "rev-vdW-DF2": 0.9, "HSE06+D3(BJ)": 0.86}, {"member": "Al", "note": "Its own record lists doubts.", "r²SCAN+rVV10": 0.11, "PBEsol": 0.17, "rev-vdW-DF2": 0.08, "HSE06+D3(BJ)": 0.15}, {"member": "Au", "r²SCAN+rVV10": 1.05, "PBEsol": 1.16, "rev-vdW-DF2": 1.1, "HSE06+D3(BJ)": 1.1}, {"member": "Bi", "note": "In PBEsol its lone adatom is another, from a wider search.", "r²SCAN+rVV10": 0.85, "PBEsol": 0.96, "rev-vdW-DF2": 0.97, "HSE06+D3(BJ)": 0.86}, {"member": "Co", "note": "Its own record lists doubts.", "r²SCAN+rVV10": 0.66, "PBEsol": 1.03, "rev-vdW-DF2": 0.93, "HSE06+D3(BJ)": 0.59}, {"member": "Cu", "r²SCAN+rVV10": 0.82, "PBEsol": 0.96, "rev-vdW-DF2": 0.89, "HSE06+D3(BJ)": 0.79}, {"member": "Fe", "note": "Its own record lists doubts.", "r²SCAN+rVV10": 0.52, "PBEsol": 0.91, "rev-vdW-DF2": 0.83, "HSE06+D3(BJ)": 0.19}, {"member": "In", "r²SCAN+rVV10": 0.22, "PBEsol": 0.32, "rev-vdW-DF2": 0.27, "HSE06+D3(BJ)": 0.28}, {"member": "Ir", "note": "In rev-vdW-DF2 its lone adatom is another, from a wider search. Its own record lists doubts.", "r²SCAN+rVV10": 1.22, "PBEsol": 1.33, "rev-vdW-DF2": 1.24, "HSE06+D3(BJ)": 1.1}, {"member": "Mg", "note": "Its own record lists doubts.", "r²SCAN+rVV10": 0.07, "PBEsol": 0.04, "rev-vdW-DF2": -0.04, "HSE06+D3(BJ)": 0.01}, {"member": "Mn", "note": "Its own record lists doubts.", "r²SCAN+rVV10": 0.3, "PBEsol": 0.44, "rev-vdW-DF2": 0.37, "HSE06+D3(BJ)": 0.16}, {"member": "Mo", "note": "Its own record lists doubts.", "r²SCAN+rVV10": 1.49, "PBEsol": 2.32, "rev-vdW-DF2": 2.13, "HSE06+D3(BJ)": 1.32}, {"member": "Nb", "note": "Its own record lists doubts.", "r²SCAN+rVV10": 1.25, "PBEsol": 1.61, "rev-vdW-DF2": 1.56, "HSE06+D3(BJ)": 1.26}, {"member": "Ni", "note": "Its own record lists doubts.", "r²SCAN+rVV10": 0.74, "PBEsol": 0.87, "rev-vdW-DF2": 0.86, "HSE06+D3(BJ)": 0.62}, {"member": "Pd", "note": "Its own record lists doubts.", "r²SCAN+rVV10": 0.17, "PBEsol": 0.14, "rev-vdW-DF2": 0.14, "HSE06+D3(BJ)": 0.05}, {"member": "Pt", "note": "Its own record lists doubts.", "r²SCAN+rVV10": 0.78, "PBEsol": 0.58, "rev-vdW-DF2": 0.56, "HSE06+D3(BJ)": 0.68}, {"member": "Re", "note": "A reacted structure lies 0.6 eV lower in r²SCAN+rVV10. Its own record lists doubts.", "r²SCAN+rVV10": 1.58, "PBEsol": 1.59, "rev-vdW-DF2": 1.61, "HSE06+D3(BJ)": 1.46}, {"member": "Rh", "note": "Its own record lists doubts.", "r²SCAN+rVV10": 0.66, "PBEsol": 0.83, "rev-vdW-DF2": 0.74, "HSE06+D3(BJ)": 0.6}, {"member": "Ru", "note": "Its own record lists doubts.", "r²SCAN+rVV10": 0.9, "PBEsol": 0.82, "rev-vdW-DF2": 0.8, "HSE06+D3(BJ)": 0.72}, {"member": "Sb", "note": "In PBEsol its lone adatom is another, from a wider search.", "r²SCAN+rVV10": 0.92, "PBEsol": 0.98, "rev-vdW-DF2": 1.0, "HSE06+D3(BJ)": 0.9}, {"member": "Ta", "note": "A reacted structure lies 0.4 eV lower in r²SCAN+rVV10. Its own record lists doubts.", "r²SCAN+rVV10": 1.26, "PBEsol": 1.35, "rev-vdW-DF2": 1.29, "HSE06+D3(BJ)": 1.28}, {"member": "Ti", "note": "A reacted structure lies 0.6 eV lower in r²SCAN+rVV10. In PBEsol its lone adatom is another, from a wider search. Its own record lists doubts.", "r²SCAN+rVV10": 0.42, "PBEsol": 0.62, "rev-vdW-DF2": 0.58, "HSE06+D3(BJ)": 0.42}, {"member": "W", "note": "A reacted structure lies 0.4 eV lower in r²SCAN+rVV10. Its own record lists doubts.", "r²SCAN+rVV10": 1.57, "PBEsol": 1.9, "rev-vdW-DF2": 1.87, "HSE06+D3(BJ)": 1.55}, {"member": "Zn", "note": "Its own record lists doubts.", "r²SCAN+rVV10": 0.07, "PBEsol": 0.1, "rev-vdW-DF2": 0.02, "HSE06+D3(BJ)": 0.03}], "agreement": {"margin": 0.04, "all methods": {"on_each_member's_sign": {"agree": 22, "disagree": 0, "too_close_to_tell": 2}, "on_each_pair's_order": {"agree": 222, "disagree": 22, "too_close_to_tell": 32}}, "PBEsol against r²SCAN+rVV10": {"on_each_member's_sign": {"agree": 23, "disagree": 0, "too_close_to_tell": 1}, "on_each_pair's_order": {"agree": 234, "disagree": 17, "too_close_to_tell": 25}, "mean_difference": 0.146, "mean_absolute_difference_as_percent_of_the_mean_size": 22.6, "mean_absolute_difference_in_changes_between_members_as_percent_of_their_mean_size": 37.7}, "rev-vdW-DF2 against r²SCAN+rVV10": {"on_each_member's_sign": {"agree": 22, "disagree": 0, "too_close_to_tell": 2}, "on_each_pair's_order": {"agree": 241, "disagree": 12, "too_close_to_tell": 23}, "mean_difference": 0.0925, "mean_absolute_difference_as_percent_of_the_mean_size": 17.9, "mean_absolute_difference_in_changes_between_members_as_percent_of_their_mean_size": 34.1}, "HSE06+D3(BJ) against r²SCAN+rVV10": {"on_each_member's_sign": {"agree": 22, "disagree": 0, "too_close_to_tell": 2}, "on_each_pair's_order": {"agree": 243, "disagree": 7, "too_close_to_tell": 26}, "mean_difference": -0.0625, "mean_absolute_difference_as_percent_of_the_mean_size": 10.3, "mean_absolute_difference_in_changes_between_members_as_percent_of_their_mean_size": 18.2}}}, {"quantity": "energy per atom over the bulk metal, in eV", "methods_and_checks": ["Slab DFT in our DFT code, on the lowest flat and heaped clusters that a search with learned potentials and DFT found. Each semilocal method relaxed those, and any hybrid's or VASP's values are single points. A positive binding is a gain. One that breaks or much stretches a bond of the slab counts as reacted, and is used only where no other was found, or where most clusters react. A cluster is heaped if an atom sits on top of others, or stands over 1.2 Å above one and clearly further from the slab, so an upright one counts. Any other is called flat, and can be tilted, puckered or even three-dimensional. Either may be a saddle. This method missed our own marks against measurements. In r²SCAN+rVV10, dimers' binding on metals had a median error of 47% (0.09 eV; always guessing the measured median gives 34%), too strong in 6 of 14, with the right sign in 10 of 11 changes over 0.1 eV. Lone atoms' binding, nearly all on metals, had a median error of 26% (0.53 eV; always guessing the measured median gives 15%), too strong in 21 of 26, with the right sign in 48 of 62 changes over 0.1 eV. Whether the flat cluster of six is the lower gave the observed wetting in 50 of 59 pairs, and wrongly said 'wets' in 9 and 'does not wet' in 0, while guessing that metals alone are wetted gets 50. No nitride, silica or passivated face was among these. The search can miss a form's lowest cluster, and the slab, its mesh or a sheet's cell can be too small. A search of twice the effort from another seed, on 25 random pairs whose surface mostly stays intact, ended over 0.1 eV lower for 8 of 129 structures and as much higher for 1 (by at most 1.2 eV, or 11% of that one's binding against free atoms). It found 6 forms that the first hadn't, and missed 3. With a denser mesh (and a metal one layer thicker) or a wider sheet, the binding per atom of 12 clusters of four against free atoms moved by at most 0.09 eV (2%). Heaped less flat moved by at most 0.11 eV (10% of its mean size), but for one case whose new search missed the lowest heap, by 2.0 eV."], "members": [{"member": "Ag", "r²SCAN+rVV10": 1.34, "PBEsol": 1.38, "rev-vdW-DF2": 1.18}, {"member": "Al", "note": "Its own record lists doubts.", "r²SCAN+rVV10": 1.21, "PBEsol": 1.25, "rev-vdW-DF2": 1.12}, {"member": "Au", "r²SCAN+rVV10": 1.28, "PBEsol": 1.33, "rev-vdW-DF2": 1.13}, {"member": "Co", "note": "Its own record lists doubts.", "r²SCAN+rVV10": 2.15, "PBEsol": 2.68, "rev-vdW-DF2": 2.47}, {"member": "Cu", "r²SCAN+rVV10": 1.64, "PBEsol": 1.65, "rev-vdW-DF2": 1.44}, {"member": "Fe", "note": "Its own record lists doubts.", "r²SCAN+rVV10": 2.31, "PBEsol": 2.64, "rev-vdW-DF2": 2.44}, {"member": "Ir", "note": "In rev-vdW-DF2 its lone adatom is another, from a wider search. Its own record lists doubts.", "r²SCAN+rVV10": 3.36, "PBEsol": 3.53, "rev-vdW-DF2": 3.35}, {"member": "Mg", "note": "Its own record lists doubts.", "r²SCAN+rVV10": 0.75, "PBEsol": 0.83, "rev-vdW-DF2": 0.65}, {"member": "Mo", "note": "Its own record lists doubts.", "r²SCAN+rVV10": 3.32, "PBEsol": 3.37, "rev-vdW-DF2": 3.21}, {"member": "Nb", "note": "Its own record lists doubts.", "r²SCAN+rVV10": 2.76, "PBEsol": 2.98, "rev-vdW-DF2": 2.84}, {"member": "Ni", "note": "Its own record lists doubts.", "r²SCAN+rVV10": 1.94, "PBEsol": 2.19, "rev-vdW-DF2": 2.02}, {"member": "Pd", "note": "Its own record lists doubts.", "r²SCAN+rVV10": 1.89, "PBEsol": 2.0, "rev-vdW-DF2": 1.83}, {"member": "Pt", "note": "Its own record lists doubts.", "r²SCAN+rVV10": 2.23, "PBEsol": 2.44, "rev-vdW-DF2": 2.3}, {"member": "Re", "note": "A reacted structure lies 0.6 eV lower in r²SCAN+rVV10. Its own record lists doubts.", "r²SCAN+rVV10": 4.32, "PBEsol": 4.48, "rev-vdW-DF2": 4.28}, {"member": "Rh", "note": "Its own record lists doubts.", "r²SCAN+rVV10": 2.44, "PBEsol": 2.6, "rev-vdW-DF2": 2.49}, {"member": "Ru", "note": "Its own record lists doubts.", "r²SCAN+rVV10": 3.27, "PBEsol": 3.56, "rev-vdW-DF2": 3.41}, {"member": "Ta", "note": "A reacted structure lies 0.4 eV lower in r²SCAN+rVV10. Its own record lists doubts.", "r²SCAN+rVV10": 3.48, "PBEsol": 3.6, "rev-vdW-DF2": 3.44}, {"member": "Ti", "note": "A reacted structure lies 0.6 eV lower in r²SCAN+rVV10. In PBEsol its lone adatom is another, from a wider search. Its own record lists doubts.", "r²SCAN+rVV10": 1.67, "PBEsol": 2.03, "rev-vdW-DF2": 1.92}, {"member": "W", "note": "A reacted structure lies 0.4 eV lower in r²SCAN+rVV10. Its own record lists doubts.", "r²SCAN+rVV10": 4.51, "PBEsol": 4.43, "rev-vdW-DF2": 4.22}, {"member": "Zn", "note": "Its own record lists doubts.", "r²SCAN+rVV10": 1.08, "PBEsol": 1.11, "rev-vdW-DF2": 0.82}], "agreement": {"margin": 0.04, "all methods": {"on_each_member's_sign": {"agree": 20, "disagree": 0}, "on_each_pair's_order": {"agree": 178, "disagree": 6, "too_close_to_tell": 6}}, "PBEsol against r²SCAN+rVV10": {"on_each_member's_sign": {"agree": 20, "disagree": 0}, "on_each_pair's_order": {"agree": 179, "disagree": 4, "too_close_to_tell": 7}, "mean_difference": 0.157, "mean_absolute_difference_as_percent_of_the_mean_size": 7.0, "mean_absolute_difference_in_changes_between_members_as_percent_of_their_mean_size": 13.1}, "rev-vdW-DF2 against r²SCAN+rVV10": {"on_each_member's_sign": {"agree": 20, "disagree": 0}, "on_each_pair's_order": {"agree": 179, "disagree": 5, "too_close_to_tell": 6}, "mean_difference": -0.0195, "mean_absolute_difference_as_percent_of_the_mean_size": 5.6, "mean_absolute_difference_in_changes_between_members_as_percent_of_their_mean_size": 15.0}}}, {"quantity": "heaped less flat, for the whole cluster (positive if flat is lower), in eV", "methods_and_checks": ["Slab DFT in our DFT code, on the lowest flat and heaped clusters that a search with learned potentials and DFT found. Each semilocal method relaxed those, and any hybrid's or VASP's values are single points. A positive binding is a gain. One that breaks or much stretches a bond of the slab counts as reacted, and is used only where no other was found, or where most clusters react. A cluster is heaped if an atom sits on top of others, or stands over 1.2 Å above one and clearly further from the slab, so an upright one counts. Any other is called flat, and can be tilted, puckered or even three-dimensional. Either may be a saddle. This method missed our own marks against measurements. In r²SCAN+rVV10, dimers' binding on metals had a median error of 47% (0.09 eV; always guessing the measured median gives 34%), too strong in 6 of 14, with the right sign in 10 of 11 changes over 0.1 eV. Lone atoms' binding, nearly all on metals, had a median error of 26% (0.53 eV; always guessing the measured median gives 15%), too strong in 21 of 26, with the right sign in 48 of 62 changes over 0.1 eV. Whether the flat cluster of six is the lower gave the observed wetting in 50 of 59 pairs, and wrongly said 'wets' in 9 and 'does not wet' in 0, while guessing that metals alone are wetted gets 50. No nitride, silica or passivated face was among these. The search can miss a form's lowest cluster, and the slab, its mesh or a sheet's cell can be too small. A search of twice the effort from another seed, on 25 random pairs whose surface mostly stays intact, ended over 0.1 eV lower for 8 of 129 structures and as much higher for 1 (by at most 1.2 eV, or 11% of that one's binding against free atoms). It found 6 forms that the first hadn't, and missed 3. With a denser mesh (and a metal one layer thicker) or a wider sheet, the binding per atom of 12 clusters of four against free atoms moved by at most 0.09 eV (2%). Heaped less flat moved by at most 0.11 eV (10% of its mean size), but for one case whose new search missed the lowest heap, by 2.0 eV."], "members": [{"member": "Al", "note": "Its own record lists doubts.", "r²SCAN+rVV10": 0.91, "PBEsol": 0.93, "rev-vdW-DF2": 0.67, "HSE06+D3(BJ)": 0.82}, {"member": "Au", "r²SCAN+rVV10": 0.79, "PBEsol": 0.57, "rev-vdW-DF2": 0.59, "HSE06+D3(BJ)": 0.67}, {"member": "Bi", "note": "In PBEsol its lone adatom is another, from a wider search.", "r²SCAN+rVV10": 0.84, "PBEsol": 0.71, "HSE06+D3(BJ)": 0.95}, {"member": "Re", "note": "A reacted structure lies 0.6 eV lower in r²SCAN+rVV10. Its own record lists doubts.", "r²SCAN+rVV10": 0.96, "PBEsol": 0.94, "rev-vdW-DF2": 0.8, "HSE06+D3(BJ)": 0.76}, {"member": "Sb", "note": "In PBEsol its lone adatom is another, from a wider search.", "r²SCAN+rVV10": 0.93, "PBEsol": 0.81, "rev-vdW-DF2": 0.77, "HSE06+D3(BJ)": 0.99}, {"member": "Ta", "note": "A reacted structure lies 0.4 eV lower in r²SCAN+rVV10. Its own record lists doubts.", "r²SCAN+rVV10": 2.79, "HSE06+D3(BJ)": 2.77}, {"member": "Zn", "note": "Its own record lists doubts.", "r²SCAN+rVV10": 0.26, "PBEsol": 0.23, "rev-vdW-DF2": 0.07, "HSE06+D3(BJ)": 0.12}], "agreement": {"margin": 0.05, "all methods": {"on_each_member's_sign": {"agree": 7, "disagree": 0}, "on_each_pair's_order": {"agree": 14, "disagree": 5, "too_close_to_tell": 2}}, "HSE06+D3(BJ) against r²SCAN+rVV10": {"on_each_member's_sign": {"agree": 7, "disagree": 0}, "on_each_pair's_order": {"agree": 14, "disagree": 2, "too_close_to_tell": 5}, "mean_difference": -0.0571, "mean_absolute_difference_as_percent_of_the_mean_size": 9.9, "mean_absolute_difference_in_changes_between_members_as_percent_of_their_mean_size": 17.8}, "PBEsol against r²SCAN+rVV10": {"on_each_member's_sign": {"agree": 6, "disagree": 0}, "on_each_pair's_order": {"agree": 11, "disagree": 0, "too_close_to_tell": 4}, "mean_difference": -0.0833, "mean_absolute_difference_as_percent_of_the_mean_size": 11.5, "mean_absolute_difference_in_changes_between_members_as_percent_of_their_mean_size": 40.6}, "rev-vdW-DF2 against r²SCAN+rVV10": {"on_each_member's_sign": {"agree": 5, "disagree": 0}, "on_each_pair's_order": {"agree": 7, "disagree": 0, "too_close_to_tell": 3}, "mean_difference": -0.19, "mean_absolute_difference_as_percent_of_the_mean_size": 24.7, "mean_absolute_difference_in_changes_between_members_as_percent_of_their_mean_size": 13.0}}}]}